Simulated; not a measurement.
{"formula": "VCo2Pt6", "space_group": "Fmmm", "property": "magnetocrystalline anisotropy and orbital moments", "method": {"name": "r²SCAN with spin–orbit coupling, in the projected form, by second variation, summed by tetrahedra", "program": "dft", "known_error": "On 20 ferromagnetic metals in our tests, given their measured structures and orders, it had the measured easy direction for 16 and the anisotropy constant within a factor of two for 10, but another order can reverse its sign. r²SCAN has no unique form for spins that can tilt. On 60 random magnets with small cells, in the DFT code but with smearing, older PAW data and coarser k-meshes, the spin–orbit part in its multicollinear form, which we trust less, differed from the projected form's by a median of 21%, and had the other sign for 6. In the projected form, second variation came within 10% of self-consistent runs for 56 of the 58 of those that had both."}, "notes": ["In the calculated order, spins are opposed in all of the Co–V pairs at 2.71 Å and in none of the Co–Co pairs at 2.74 Å. The real crystal's pattern can be another.", "The anisotropy field is 2K/M, the magnetic hardness is √(K/μ₀M²), and the bound on the energy product is for a coercivity as large as that field.", "With so heavy an element, second variation can be a third off a self-consistent result.", "The anisotropy is for 0 K, and includes the dipolar energy. We haven't tested the orbital moments against measurements.", "An element's sites are numbered as they come in the structure.", "The remaining notes are on the crystal's structure and ground state.", "r²SCAN can give a metal moments that are too large, or that the real one lacks, and can choose the wrong order."], "values": {"anisotropy_constant_MJ_per_m3": 3.96, "anisotropy_energy_meV_per_magnetic_atom": 1.0, "easy_axis": "c", "hard_axis": "b", "direction_is_clear_of_the_k_point_error": true, "anisotropy_field_T": 27, "magnetic_hardness_parameter": 6.08, "bound_on_the_energy_product_kJ_per_m3": 27, "spin_magnetisation_T": 0.37, "orbital_moments_μB": {"spins along c": {"V": 0.065, "Co": 0.015, "Pt1": 0.05, "Pt2": 0.046}, "spins along a": {"V": 0.069, "Co": 0.018, "Pt1": 0.046, "Pt2": 0.046}}}, "structure": {"cell": {"a": 3.848, "b": 11.467, "c": 11.554}, "sites": [["V", "4a", 0, 0, 0], ["Co", "8i", 0, 0, 0.3346], ["Pt", "8h", 0, 0.3441, 0], ["Pt", "16m", 0, 0.1565, 0.1666]], "relaxed_in": "r²SCAN", "starting_structure": "a guess, made by putting other elements into another crystal's structure, and relaxing or resizing it with learned potentials"}, "ground_state": {"method": "r²SCAN", "program": "dft", "energy_above_hull_meV_per_atom": 0, "magnetic_order": "ferrimagnetic"}, "notes_on_the_results": {"notes": ["Spin–orbit coupling is added to the collinear state by second variation. In r²SCAN the spin moments within atomic spheres are V −1.02, Co 2.14, Pt1 0.16, Pt2 0.20 μB. The magnetic atoms are taken to be those of V and Co.", "The easiest direction is c. Spins along a cost 1.05 meV per magnetic atom more, and along b, the hardest, 2.64. The barrier between the first two is K = 3.96 MJ/m³, to within about 0.25 from the k-points and how they are summed.", "In meV per magnetic atom, the energy along a less that along c is made of +0.92 from spin–orbit coupling in second variation with smearing, +0.13 from removing the smearing and −0.01 from the dipolar fields between the atoms (without a sample's shape). Half the change in each element's spin–orbit energy is V −0.04, Co +0.04, Pt +0.67. That splits what two elements cause together equally between them, and would add up to the first part if second order were exact.", "Orbital moments are means over a site's atoms, projected on orthogonalised (Löwdin) atomic orbitals, in second variation, and positive where parallel to the atom's spin.", "The dipolar part is summed over the spin density of the run without spin–orbit coupling. It leaves out each atom's field on itself, taking an atom to be all the points that lie nearest to it.", "In its projected form, r²SCAN sees the spin density only along the direction that is being tested, so a tilt of the spins away from that direction has no exchange field.", "The finest k-mesh has 10,125 points. The directions' energies are summed on it by tetrahedra, which have no smearing but converge more slowly with the k-mesh. The density, the spin and orbital moments and the elements' shares have a Gaussian smearing of 0.1 eV. The PAW data and the cutoff, of 627 eV, are the defaults of the DFT code."]}, "run_times": {"this_property": ["r²SCAN single point (9 atoms, 375 k-points, spin-polarised): 20 s on 8 vCPUs (Intel Xeon).", "NumPy and SciPy, dipolar sum over the spin density: 4 s on 8 vCPUs (Intel Xeon).", "r²SCAN single point with force-theorem magnetic anisotropy, continued from the converged state, 2 runs (9 atoms, 375 k-points, spin-polarised): 2.8 min (3,000-point k-mesh for the non-self-consistent bands) and 6.9 min (10,125-point k-mesh for the non-self-consistent bands) on 8 vCPUs (Intel Xeon).", "Together these used 81 vCPU-minutes."]}}